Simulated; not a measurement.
{"series": "The ideal strength of hcp Co in tension along [2 -1 -1 0], by pressure", "what_changes": "the hydrostatic pressure", "about": "These values are gathered from the members' own records, and the series may have further members that aren't given here. A pair of members is compared in the methods that have both. The methods disagree on it if two put it in opposite orders, each by more than any stated margin, and it's otherwise too close to tell if one is within that margin. Signs are counted likewise. A percentage is null where the mean size is within the margin. Agreement between methods doesn't show that they're right.", "quantities": [{"quantity": "the peak stress, in GPa", "methods_and_checks": [{"for": ["-2 GPa", "4 GPa", "8 GPa"], "about": "The ideal strength is the first peak of the true stress against the engineering strain, along a path that keeps the cell's periodicity and the symmetry that the load leaves. It is an upper bound for a crystal with no defects, and real ones usually fail far below it. Each functional followed its own path in VASP 6.6.1 (a patched build). Values of this sort haven't been checked against measurements."}, {"for": ["0 GPa"], "about": "The ideal strength is the first peak of the true stress against the engineering strain, along a path that keeps the cell's periodicity and the symmetry that the load leaves. It is an upper bound for a crystal with no defects, and real ones usually fail far below it. Each functional followed its own path in VASP 6.6.1 (a patched build). On the cases calculated so far, the main method missed its check against published measurements, most of them taken from abstracts or at second hand: the limit in tension should be at least the strength of the best whiskers, nanowires and sheets, and was 2.4 times that at the median of 31 axes. But it was over 10% below in 5, mostly fcc metals along [1 1 0], whose measurements are themselves doubtful. Over all, the order was right in 84% of the pairs whose measurements differ by over 30%."}], "members": [{"member": "-2 GPa", "note": "The functionals peak at very different strains, so they may not fail in the same way. r²SCAN wrongly puts hcp Co 33 meV an atom above fcc, and in it the basal planes gain about 4 meV an atom by pairing up, even with no load. Where the load's symmetry allows, its path falls into that form, so an early peak of its own is probably the functional's fault.", "PBEsol": 12.8, "r2SCAN": 2.93, "RPBE": 8.47}, {"member": "0 GPa", "note": "The functionals peak at very different strains, so they may not fail in the same way. r²SCAN wrongly puts hcp Co 33 meV an atom above fcc, and in it the basal planes gain about 4 meV an atom by pairing up, even with no load. Where the load's symmetry allows, its path falls into that form, so an early peak of its own is probably the functional's fault.", "PBEsol": 13.3, "r2SCAN": 3.34, "RPBE": 8.93}, {"member": "4 GPa", "note": "The functionals peak at very different strains, so they may not fail in the same way. r²SCAN wrongly puts hcp Co 33 meV an atom above fcc, and in it the basal planes gain about 4 meV an atom by pairing up, even with no load. Where the load's symmetry allows, its path falls into that form, so an early peak of its own is probably the functional's fault.", "PBEsol": 14.3, "r2SCAN": 4.21, "RPBE": 9.83}, {"member": "8 GPa", "note": "The functionals peak at very different strains, so they may not fail in the same way. r²SCAN wrongly puts hcp Co 33 meV an atom above fcc, and in it the basal planes gain about 4 meV an atom by pairing up, even with no load. Where the load's symmetry allows, its path falls into that form, so an early peak of its own is probably the functional's fault.", "PBEsol": 15.1, "r2SCAN": 5.12, "RPBE": 10.6}], "agreement": {"margin": 0.2, "all methods": {"on_each_member's_sign": {"agree": 4, "disagree": 0}, "on_each_pair's_order": {"agree": 6, "disagree": 0}}, "r2SCAN against PBEsol": {"on_each_member's_sign": {"agree": 4, "disagree": 0}, "on_each_pair's_order": {"agree": 6, "disagree": 0}, "mean_difference": -9.98, "mean_absolute_difference_as_percent_of_the_mean_size": 71.9, "mean_absolute_difference_in_changes_between_members_as_percent_of_their_mean_size": 8.6}, "RPBE against PBEsol": {"on_each_member's_sign": {"agree": 4, "disagree": 0}, "on_each_pair's_order": {"agree": 6, "disagree": 0}, "mean_difference": -4.42, "mean_absolute_difference_as_percent_of_the_mean_size": 31.8, "mean_absolute_difference_in_changes_between_members_as_percent_of_their_mean_size": 7.7}}}, {"quantity": "the strain at the peak, in per cent", "methods_and_checks": [{"for": ["-2 GPa", "4 GPa", "8 GPa"], "about": "The ideal strength is the first peak of the true stress against the engineering strain, along a path that keeps the cell's periodicity and the symmetry that the load leaves. It is an upper bound for a crystal with no defects, and real ones usually fail far below it. Each functional followed its own path in VASP 6.6.1 (a patched build). Values of this sort haven't been checked against measurements."}, {"for": ["0 GPa"], "about": "The ideal strength is the first peak of the true stress against the engineering strain, along a path that keeps the cell's periodicity and the symmetry that the load leaves. It is an upper bound for a crystal with no defects, and real ones usually fail far below it. Each functional followed its own path in VASP 6.6.1 (a patched build). On the cases calculated so far, the main method missed its check against published measurements, most of them taken from abstracts or at second hand: the limit in tension should be at least the strength of the best whiskers, nanowires and sheets, and was 2.4 times that at the median of 31 axes. But it was over 10% below in 5, mostly fcc metals along [1 1 0], whose measurements are themselves doubtful. Over all, the order was right in 84% of the pairs whose measurements differ by over 30%."}], "members": [{"member": "-2 GPa", "note": "The functionals peak at very different strains, so they may not fail in the same way. r²SCAN wrongly puts hcp Co 33 meV an atom above fcc, and in it the basal planes gain about 4 meV an atom by pairing up, even with no load. Where the load's symmetry allows, its path falls into that form, so an early peak of its own is probably the functional's fault.", "PBEsol": 8.4, "r2SCAN": 2.8, "RPBE": 6.8}, {"member": "0 GPa", "note": "The functionals peak at very different strains, so they may not fail in the same way. r²SCAN wrongly puts hcp Co 33 meV an atom above fcc, and in it the basal planes gain about 4 meV an atom by pairing up, even with no load. Where the load's symmetry allows, its path falls into that form, so an early peak of its own is probably the functional's fault.", "PBEsol": 8.1, "r2SCAN": 3.1, "RPBE": 7.0}, {"member": "4 GPa", "note": "The functionals peak at very different strains, so they may not fail in the same way. r²SCAN wrongly puts hcp Co 33 meV an atom above fcc, and in it the basal planes gain about 4 meV an atom by pairing up, even with no load. Where the load's symmetry allows, its path falls into that form, so an early peak of its own is probably the functional's fault.", "PBEsol": 8.4, "r2SCAN": 3.1, "RPBE": 7.0}, {"member": "8 GPa", "note": "The functionals peak at very different strains, so they may not fail in the same way. r²SCAN wrongly puts hcp Co 33 meV an atom above fcc, and in it the basal planes gain about 4 meV an atom by pairing up, even with no load. Where the load's symmetry allows, its path falls into that form, so an early peak of its own is probably the functional's fault.", "PBEsol": 8.4, "r2SCAN": 3.8, "RPBE": 7.5}], "agreement": {"margin": 2.0, "all methods": {"on_each_member's_sign": {"agree": 4, "disagree": 0}, "on_each_pair's_order": {"agree": 0, "disagree": 0, "too_close_to_tell": 6}}, "r2SCAN against PBEsol": {"on_each_member's_sign": {"agree": 4, "disagree": 0}, "on_each_pair's_order": {"agree": 0, "disagree": 0, "too_close_to_tell": 6}, "mean_difference": -5.12, "mean_absolute_difference_as_percent_of_the_mean_size": 61.6, "mean_absolute_difference_in_changes_between_members_as_percent_of_their_mean_size": null}, "RPBE against PBEsol": {"on_each_member's_sign": {"agree": 4, "disagree": 0}, "on_each_pair's_order": {"agree": 0, "disagree": 0, "too_close_to_tell": 6}, "mean_difference": -1.25, "mean_absolute_difference_as_percent_of_the_mean_size": 15.0, "mean_absolute_difference_in_changes_between_members_as_percent_of_their_mean_size": null}}}]}